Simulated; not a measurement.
{"series": "On MnCl₂(10-14), one Mn atom takes one SMe₂ after another", "what_changes": "their number", "about": "These values are gathered from the members' own records, and the series may have further members that aren't given here. A pair of members is compared in the methods that have both. The methods disagree on it if two put it in opposite orders, each by more than any stated margin, and it's otherwise too close to tell if one is within that margin. Signs are counted likewise. A percentage is null where the mean size is within the margin. Agreement between methods doesn't show that they're right.", "quantities": [{"quantity": "the energy of the whole removal from this site, in eV", "methods_and_checks": ["A model of a step in thermal atomic layer etching. Materials and reagents are varied systematically, so this pair needn't be a known or workable etch. Each value is the energy of its equation's right side less the left, so a large positive one is a very unfavourable step. What isn't in square brackets is a gas. Each gas is the one written molecule, though some would condense or form dimers, as those of Al and Ga do strongly. Plane-wave PAW DFT, with no zero-point terms. Learned potentials proposed the structures, r²SCAN+rVV10 converged them, and any other method is a single point on those. RPBE has no dispersion term, so can put a state that dispersion binds, as it does a large adsorbed molecule, far too high. This sort of step hasn't been checked against measurements on surfaces. With two or more ligands on the atom, one search alone can miss a far lower form. "], "members": [{"member": "1", "note": "[surface] + SMe₂ → [vacancy] + MnCl₂(SMe₂).", "r²SCAN+rVV10": 1.85, "HSE06-D3(BJ)": 2.07, "rev-vdW-DF2": 1.43, "RPBE": 0.47, "ωB97M-V": 2.15}, {"member": "2", "note": "[surface] + 2 SMe₂ → [vacancy] + MnCl₂(SMe₂)₂.", "r²SCAN+rVV10": 0.91, "HSE06-D3(BJ)": 1.18, "rev-vdW-DF2": 0.6, "RPBE": 0.01, "ωB97M-V": 1.25}], "agreement": {"margin": 0.03, "all methods but RPBE": {"on_each_member's_sign": {"agree": 2, "disagree": 0}, "on_each_pair's_order": {"agree": 1, "disagree": 0}}, "all methods": {"on_each_member's_sign": {"agree": 1, "disagree": 0, "too_close_to_tell": 1}, "on_each_pair's_order": {"agree": 1, "disagree": 0}}, "HSE06-D3(BJ) against r²SCAN+rVV10": {"on_each_member's_sign": {"agree": 2, "disagree": 0}, "on_each_pair's_order": {"agree": 1, "disagree": 0}, "mean_difference": 0.245, "mean_absolute_difference_as_percent_of_the_mean_size": 17.8, "mean_absolute_difference_in_changes_between_members_as_percent_of_their_mean_size": 5.3}, "rev-vdW-DF2 against r²SCAN+rVV10": {"on_each_member's_sign": {"agree": 2, "disagree": 0}, "on_each_pair's_order": {"agree": 1, "disagree": 0}, "mean_difference": -0.365, "mean_absolute_difference_as_percent_of_the_mean_size": 26.4, "mean_absolute_difference_in_changes_between_members_as_percent_of_their_mean_size": 11.7}, "ωB97M-V against r²SCAN+rVV10": {"on_each_member's_sign": {"agree": 2, "disagree": 0}, "on_each_pair's_order": {"agree": 1, "disagree": 0}, "mean_difference": 0.32, "mean_absolute_difference_as_percent_of_the_mean_size": 23.2, "mean_absolute_difference_in_changes_between_members_as_percent_of_their_mean_size": 4.3}, "RPBE against r²SCAN+rVV10": {"on_each_member's_sign": {"agree": 1, "disagree": 0, "too_close_to_tell": 1}, "on_each_pair's_order": {"agree": 1, "disagree": 0}, "mean_difference": -1.14, "mean_absolute_difference_as_percent_of_the_mean_size": 82.6, "mean_absolute_difference_in_changes_between_members_as_percent_of_their_mean_size": 51.1}}}, {"quantity": "the energy of the whole removal from the bulk crystal, in eV", "methods_and_checks": ["A model of a step in thermal atomic layer etching. Materials and reagents are varied systematically, so this pair needn't be a known or workable etch. Each value is the energy of its equation's right side less the left, so a large positive one is a very unfavourable step. What isn't in square brackets is a gas. Each gas is the one written molecule, though some would condense or form dimers, as those of Al and Ga do strongly. Plane-wave PAW DFT, with no zero-point terms. Learned potentials proposed the structures, r²SCAN+rVV10 converged them, and any other method is a single point on those. RPBE has no dispersion term, so can put a state that dispersion binds, as it does a large adsorbed molecule, far too high. This sort of step hasn't been checked against measurements on surfaces. With two or more ligands on the atom, one search alone can miss a far lower form. "], "members": [{"member": "1", "note": "[Mn's share of the crystal] + SMe₂ → MnCl₂(SMe₂).", "r²SCAN+rVV10": 1.33, "HSE06-D3(BJ)": 1.47, "rev-vdW-DF2": 1.02, "RPBE": 0.26, "ωB97M-V": 1.53}, {"member": "2", "note": "[Mn's share of the crystal] + 2 SMe₂ → MnCl₂(SMe₂)₂.", "r²SCAN+rVV10": 0.39, "HSE06-D3(BJ)": 0.58, "rev-vdW-DF2": 0.19, "RPBE": -0.2, "ωB97M-V": 0.64}], "agreement": {"margin": 0.03, "all methods but RPBE": {"on_each_member's_sign": {"agree": 2, "disagree": 0}, "on_each_pair's_order": {"agree": 1, "disagree": 0}}, "all methods": {"on_each_member's_sign": {"agree": 1, "disagree": 1}, "on_each_pair's_order": {"agree": 1, "disagree": 0}}, "HSE06-D3(BJ) against r²SCAN+rVV10": {"on_each_member's_sign": {"agree": 2, "disagree": 0}, "on_each_pair's_order": {"agree": 1, "disagree": 0}, "mean_difference": 0.165, "mean_absolute_difference_as_percent_of_the_mean_size": 19.2, "mean_absolute_difference_in_changes_between_members_as_percent_of_their_mean_size": 5.3}, "rev-vdW-DF2 against r²SCAN+rVV10": {"on_each_member's_sign": {"agree": 2, "disagree": 0}, "on_each_pair's_order": {"agree": 1, "disagree": 0}, "mean_difference": -0.255, "mean_absolute_difference_as_percent_of_the_mean_size": 29.7, "mean_absolute_difference_in_changes_between_members_as_percent_of_their_mean_size": 11.7}, "ωB97M-V against r²SCAN+rVV10": {"on_each_member's_sign": {"agree": 2, "disagree": 0}, "on_each_pair's_order": {"agree": 1, "disagree": 0}, "mean_difference": 0.225, "mean_absolute_difference_as_percent_of_the_mean_size": 26.2, "mean_absolute_difference_in_changes_between_members_as_percent_of_their_mean_size": 5.3}, "RPBE against r²SCAN+rVV10": {"on_each_member's_sign": {"agree": 1, "disagree": 1}, "on_each_pair's_order": {"agree": 1, "disagree": 0}, "mean_difference": -0.83, "mean_absolute_difference_as_percent_of_the_mean_size": 96.5, "mean_absolute_difference_in_changes_between_members_as_percent_of_their_mean_size": 51.1}}}]}